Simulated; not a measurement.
{"formula": "Au(BF4)F", "space_group": "P4/n", "property": "effective masses", "method": {"name": "r²SCAN without spin–orbit coupling or phonons, as the bare bands' conductivity masses, averaged over each edge's carriers at 300 K", "program": "The DFT code and BoltzTraP2 26.3.1", "known_error": "We have no test on magnets, whose masses depend strongly on the functional."}, "notes": ["A carrier's mass is the harmonic mean over directions.", "The distance to the next band is the least at one k-point, among the states within 0.1 eV of the edge.", "Spin–orbit coupling on its heavy atoms can change the masses markedly.", "Spin–orbit coupling splits a degenerate valence top, and can make the holes' density-of-states mass lighter.", "The moments are held in their order, which a real crystal may have lost at 300 K. Another order, even of nearly the same energy, can halve or double a heavy mass.", "The remaining notes are on the crystal's structure and ground state.", "With spin–orbit coupling a gap in r²SCAN is usually too narrow, so it needn't be nearer the real one than the gap without.", "r²SCAN can choose the wrong magnetic order, or give one to a crystal that really has none."], "caution": "Some of these results are doubtful; see the notes after them.", "values": {"electron_mass_mₑ": 2.6, "electron_masses_by_direction_mₑ": {"in the ab plane": 26, "along c": 0.93}, "electron_density_of_states_mass_mₑ": 8.7, "effective_density_of_conduction_states_at_300_K_per_cm3": 6.4e+20, "distance_to_the_next_conduction_band_of_its_spin_eV": 0.0, "hole_mass_mₑ": 0.78, "hole_masses_by_direction_mₑ": {"in the ab plane": 38, "along c": 0.26}, "hole_density_of_states_mass_mₑ": 7.3, "effective_density_of_valence_states_at_300_K_per_cm3": 5e+20, "distance_to_the_next_valence_band_of_its_spin_eV": 0.0}, "structure": {"origin_choice": 2, "cell": {"a": 6.693, "c": 4.079}, "sites": [["Au", "2c", 0.25, 0.25, 0.1644], ["B", "2a", 0.25, 0.75, 0], ["F", "2c", 0.25, 0.25, 0.6645], ["F", "8g", 0.1017, 0.6628, 0.8034]], "relaxed_in": "r²SCAN", "starting_structure": "a guess, made by putting other elements into another crystal's structure, and relaxing or resizing it with learned potentials"}, "ground_state": {"method": "r²SCAN", "program": "dft", "energy_above_hull_meV_per_atom": 34, "magnetic_order": "antiferromagnetic"}, "notes_on_the_results": {"notes": ["Two bands of one spin meet at the valence top, to within 5 meV.", "The gap of these bands, 0.93 eV, is well under HSE06's, 2.59, so a light band's mass is probably too light.", "The magnetic cell is twice as large as the crystal's primitive cell. That folds the bands, so the next band can be the same one, brought from another wavevector.", "The remaining notes are on the crystal's structure and ground state.", "Without a U, the gap in r²SCAN of a compound with moments on an open d shell can be several times too narrow."]}, "run_times": {"this_property": ["r²SCAN single point with band energies, 7 runs (28 atoms, 96 k-points, spin-polarised): from 9 s (bands at 2 k-points) to 61 s (bands at 320 k-points) on 16 vCPUs (AMD EPYC), summing to 4.4 min.", "BoltzTraP2, band interpolation and Boltzmann transport (28 atoms, 16 bands, 820 irreducible k-points): 42 s on 4 vCPUs (AMD EPYC).", "Together these used 73 vCPU-minutes."]}}